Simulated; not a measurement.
{"material": "Pnma ScAlO₃(001) on F-43m InAs(110)", "family": "junctions of semiconductors and insulators", "design": {"substrate": "InAs", "film": "ScAlO3", "fit": 1}, "method": "One abrupt interface between two stoichiometric slabs in vacuum, at 0 K, with the film strained to the substrate. Indices are on the axes of each space group's standard setting. Each crystal was relaxed beforehand in r²SCAN+rVV10 in VASP. The learned potential PET-MAD ranked its faces and endings, and with D3 chose the arrangement, and but for magnetic metals and some other magnets set the film's thinning and inner displacements and each slab's far face, which DFT holds as they are. r²SCAN+rVV10 in our DFT code (PAW, 480 eV, dipole correction) relaxed up to 6 Å on each side of the interface, and the same atoms of each slab alone, for up to three pairs of endings. The values are those of the pair with the highest work of separation less the cost of its two cuts, which is the potential's less what the bare slabs gain in DFT. Band edges are those of the unstrained bulk crystals in HSE06, plus any spin–orbit shift from r²SCAN in VASP, lined up by the atoms' potentials in each slab's middle, and followed to the interface along any field there.", "check_against_measurements": {"summary": "The valence offsets were compared with published measurements on 103 pairs, whatever face was measured, and the conduction offsets on 40, many of them derived from measured gaps. They were 0.91 and 0.93 eV off (root mean square). Half of the valence offsets were within 0.38 eV, but 19 missed by over 1 eV, and the worst by 3.9 eV. Sorted afterwards, those with a face that is said to be made neutral by a partly filled plane, or with a warning of a field, did no better than predicting no change, and those with a gap of over 6 eV were about 1.2 eV off. The work and the dipole are unchecked. About a fifth of the library was added after this comparison: most of its magnets, ordered alloys and semimetals, every crystal of over 24 atoms, and those with Pr, Nd or a noble gas.", "properties": {"valence offset": {"bar": "missed, with a mean error in a change of 0.92 eV, against a bar of 0.35 and 1.76 for predicting no change", "least_change_taken_as_resolved": "0.95 eV"}, "conduction offset": {"bar": "missed, with a mean error in a change of 0.70 eV, against a bar of 0.35 and 1.42 for predicting no change", "least_change_taken_as_resolved": "0.95 eV"}}}, "known_limit": "Our DFT code often warns that a k-mesh, which is shifted off Γ, lacks the crystal's symmetry. For 107 bulk crystals with that warning, the HSE06 gaps were within 0.1 eV of VASP's. Its effect on the slabs is untested.", "warnings": ["Nothing tests how far the two crystals would react in time, or whether this interface could be grown. Other faces, endings or oxygen contents can give very different values."], "caution": "Some of these results are doubtful; see the notes after them.", "substrate": {"formula": "InAs", "space_group": "F-43m", "lattice_lengths_A": [6.088, 6.088, 6.088], "face": "(110)", "cells_in_the_ending": 1, "outer_planes_before_relaxing": "InAs, InAs at 2.2 Å", "on_the_relaxed_bare_face": "each element's outermost atom lies at a depth of 0.0 Å for As and 0.7 Å for In", "hse06_gap_eV": 0.29, "r2scan_rvv10_gap_without_spin_orbit_coupling_eV": 0.12, "spin_orbit_coupling_included": true, "bare_ionisation_energy_eV": 5.13, "bare_electron_affinity_eV": 4.84}, "film": {"formula": "ScAlO3", "space_group": "Pnma", "lattice_lengths_A": [5.224, 7.183, 4.926], "face": "(001)", "cells_in_the_ending": 1, "outer_planes_before_relaxing": "O₂, O at 0.4 Å, Sc₂Al₂ at 0.9 Å, O at 1.5 Å", "on_the_relaxed_bare_face": "each element's outermost atom lies at a depth of 0.0 Å for O, 0.6 Å for Sc and 0.9 Å for Al", "note": "The lattice lengths are the unstrained crystal's, and the bare levels the strained film's.", "hse06_gap_eV": 6.54, "r2scan_rvv10_gap_without_spin_orbit_coupling_eV": 5.15, "spin_orbit_coupling_included": false, "bare_ionisation_energy_eV": 7.66, "bare_electron_affinity_eV": 1.13}, "fit": "2 cells of ScAlO₃(001) on 3 of InAs(110), with [010] along [1-1-2], in 78.6 Å² and 226 atoms; the film is strained by +3.8% and +0.9% in the plane and −1.5% along its normal", "values": {"valence_offset_eV": -2.86, "conduction_offset_eV": 3.38, "work_of_separation_J_per_m2": 0.75, "shortest_distance_across_A": 2.15, "interface_dipole_eV": -0.32, "alignment": "straddling (type I), with the lower conduction edge in InAs and the higher valence edge in InAs"}, "standard_errors": {}, "definitions": {"valence_offset_eV": "The film's valence edge less the substrate's.", "conduction_offset_eV": "The film's conduction edge less the substrate's.", "work_of_separation_J_per_m2": "The energy to part the interface into two relaxed slabs, with the film still strained.", "shortest_distance_across_A": "The shortest distance between an atom of the substrate and one of the film.", "interface_dipole_eV": "How far joining raises the film's levels against the substrate's, from where a common vacuum level puts them."}, "search": ["the learned potential PET-MAD, with D3's dispersion, relaxed 32 placings, and has a work of separation of 0.80 J/m² for this one", "InAs ends, before relaxing and in one cell of its face, in InAs, InAs at 2.2 Å", "ScAlO₃ ends, before relaxing and in one cell of its face, in O₂, O at 0.4 Å, Sc₂Al₂ at 0.9 Å, O at 1.5 Å"], "other_endings": [], "bonding": "shortest distance across 2.15 Å (O–In, the film's atom first); contacts within 1.17 times their covalent radii and 0.7 Å of both atoms' shortest: O–In 3.8 per nm² at 2.15–2.28 Å, Al–As 1.3 per nm² at 2.60 Å, Sc–As 2.5 per nm² at 2.78–2.88 Å", "structure": {"cell_A": [[4.305, 6.088, 0.0], [-8.609, 6.088, 0.0], [0.0, 0.0, 56.0]], "symbols": "In As In As In As In As In As In As In As In As In As In As In As In As In As In As In As In As In As In As In As In As In As In As In As In As In As In As In As In As In As In As In As In As In As O O O Sc Al Al Sc O O O O O O Sc Al Al Sc O O O O O O Sc Al Al Sc O O O O O O Sc Al Al Sc O O O O O O Sc Al Al Sc O O O O O O Sc Al Al Sc O O O O O O Sc Al Al Sc O O O O O O Sc Al Al Sc O O O O O O Sc Al Al Sc O O O O O O Sc Al Al Sc O O O O O O Sc Al Al Sc O O O O O O Sc Al Al Sc O O O O O O Sc Al Al Sc O O O O O O Sc Al Al Sc O O O O O O Sc Al Al Sc O O O O O O Sc Al Al Sc O O O", "substrate_atoms": 66, "positions_from_the_learned_potential_A": [[-4.3, 6.52, 7.65], [-2.15, 7.81, 6.92], [-2.14, 9.12, 9.23], [-4.3, 10.64, 9.35], [-4.3, 6.11, 11.5], [-2.15, 7.64, 11.44], [-2.15, 9.13, 13.62], [-4.3, 10.65, 13.62], [-4.3, 6.09, 15.77], [-2.15, 7.61, 15.77], [-2.15, 9.13, 17.92], [-4.3, 4.57, 17.92], [-4.3, 6.09, 20.08], [-2.15, 7.61, 20.08], [-2.15, 9.13, 22.23], [-4.3, 10.65, 22.23], [-4.33, 6.18, 24.3], [-2.12, 7.59, 24.34], [-2.25, 9.29, 26.33], [-4.45, 10.68, 26.45], [-3.94, 5.99, 28.28], [-2.43, 8.01, 28.52], [0.0, 0.43, 7.65], [-6.45, 7.81, 6.92], [-6.45, 9.12, 9.23], [0.01, 4.55, 9.35], [0.0, 0.02, 11.5], [-6.45, 7.64, 11.44], [-6.46, 9.13, 13.62], [0.0, 4.57, 13.62], [-4.3, 12.18, 15.77], [-6.46, 7.61, 15.77], [2.15, 3.04, 17.92], [-4.3, 10.65, 17.92], [0.0, 0.0, 20.08], [-6.46, 7.61, 20.08], [2.15, 3.04, 22.23], [0.0, 4.57, 22.23], [-0.02, 0.04, 24.33], [-6.5, 7.67, 24.45], [-6.43, 8.98, 26.79], [0.04, 4.58, 26.73], [-0.11, 0.22, 28.41], [-6.23, 7.19, 28.77], [0.0, 6.52, 7.65], [-2.15, 1.72, 6.92], [-2.14, 3.03, 9.23], [-4.3, 4.55, 9.35], [0.0, 6.11, 11.5], [-2.15, 1.55, 11.44], [-2.15, 3.04, 13.62], [-4.3, 4.57, 13.62], [-0.0, 6.09, 15.77], [2.15, 7.61, 15.77], [-2.15, 3.04, 17.92], [-0.0, 4.57, 17.92], [0.0, 6.09, 20.08], [2.15, 7.61, 20.08], [-2.15, 3.04, 22.23], [-4.3, 4.57, 22.23], [0.03, 6.01, 24.46], [2.14, 7.61, 24.36], [-2.09, 3.06, 26.48], [-4.27, 4.46, 26.26], [-0.26, 6.62, 28.5], [-2.24, 1.78, 28.73], [-2.96, 10.63, 49.08], [-5.37, 7.22, 49.08], [-2.93, 8.05, 48.73], [-2.8, 3.4, 48.45], [-3.91, 6.51, 48.22], [-1.81, 9.49, 48.22], [-4.59, 9.22, 48.29], [-4.61, 4.67, 48.09], [-0.68, 8.16, 47.39], [-2.29, 5.89, 47.39], [-2.77, 9.7, 46.68], [-4.43, 7.35, 46.68], [-6.83, 6.24, 46.47], [-2.46, 7.71, 46.04], [-6.0, 7.95, 45.87], [-3.86, 10.98, 45.87], [-5.23, 5.1, 45.7], [-0.83, 6.56, 45.27], [-0.55, 9.26, 44.93], [-3.28, 5.4, 44.93], [-2.71, 10.78, 44.36], [-5.44, 6.92, 44.36], [-2.96, 8.07, 44.03], [-3.06, 3.57, 43.57], [-3.84, 6.41, 43.44], [-1.69, 9.45, 43.44], [-4.62, 9.24, 43.31], [-4.72, 4.75, 42.85], [-0.65, 8.14, 42.51], [-2.26, 5.86, 42.51], [-2.8, 9.66, 41.94], [-4.41, 7.38, 41.94], [-6.87, 6.27, 41.6], [-2.47, 7.72, 41.14], [-5.99, 7.93, 41.01], [-3.84, 10.97, 41.01], [-5.21, 5.1, 40.88], [-0.81, 6.55, 40.43], [-0.58, 9.25, 40.08], [-3.27, 5.43, 40.08], [-2.73, 10.77, 39.52], [-5.42, 6.95, 39.52], [-2.96, 8.07, 39.18], [-3.06, 3.57, 38.71], [-3.84, 6.41, 38.59], [-1.69, 9.45, 38.59], [-4.62, 9.24, 38.46], [-4.72, 4.75, 38.0], [-0.65, 8.14, 37.66], [-2.26, 5.86, 37.66], [-2.8, 9.66, 37.09], [-4.41, 7.38, 37.09], [-6.87, 6.27, 36.75], [-2.47, 7.72, 36.29], [-5.99, 7.93, 36.16], [-3.84, 10.97, 36.16], [-5.21, 5.1, 36.03], [-0.81, 6.55, 35.57], [-0.56, 9.25, 35.23], [-3.27, 5.42, 35.2], [-2.69, 10.78, 34.66], [-5.41, 6.97, 34.64], [-2.98, 8.09, 34.31], [-3.06, 3.56, 33.91], [-3.84, 6.43, 33.69], [-1.71, 9.43, 33.75], [-4.67, 9.18, 33.59], [-4.68, 4.71, 33.14], [-0.63, 8.11, 32.88], [-2.28, 5.94, 32.79], [-2.79, 9.68, 32.18], [-4.43, 7.38, 32.13], [-6.84, 6.18, 31.76], [-2.39, 7.78, 31.29], [-6.07, 8.01, 31.23], [-3.94, 10.96, 31.46], [-5.07, 4.92, 31.21], [-0.74, 6.41, 30.68], [-0.68, 9.13, 30.58], [-3.26, 5.45, 30.36], [1.34, 7.59, 49.08], [-1.07, 4.17, 49.08], [1.38, 5.0, 48.73], [-7.11, 6.44, 48.45], [0.39, 3.46, 48.22], [2.5, 6.44, 48.22], [-0.28, 6.17, 48.29], [-0.31, 1.63, 48.09], [-4.99, 11.21, 47.39], [-6.6, 8.93, 47.39], [1.54, 6.65, 46.68], [-0.12, 4.3, 46.68], [-2.53, 3.2, 46.47], [1.85, 4.67, 46.04], [-1.7, 4.9, 45.87], [0.44, 7.93, 45.87], [-0.92, 2.06, 45.7], [-5.13, 9.6, 45.27], [3.76, 6.21, 44.93], [1.03, 2.35, 44.93], [1.6, 7.74, 44.36], [-1.13, 3.88, 44.36], [1.34, 5.03, 44.03], [-7.37, 6.62, 43.57], [0.46, 3.36, 43.44], [2.61, 6.41, 43.44], [-0.32, 6.2, 43.31], [-0.42, 1.7, 42.85], [-4.95, 11.18, 42.51], [-6.57, 8.91, 42.51], [1.51, 6.61, 41.94], [-0.11, 4.34, 41.94], [-2.57, 3.22, 41.6], [1.84, 4.68, 41.14], [-1.69, 4.89, 41.01], [0.46, 7.93, 41.01], [-0.91, 2.05, 40.88], [-5.11, 9.59, 40.43], [3.72, 6.2, 40.08], [1.04, 2.39, 40.08], [1.57, 7.73, 39.52], [-1.12, 3.91, 39.52], [1.34, 5.03, 39.18], [-7.37, 6.62, 38.71], [0.46, 3.36, 38.59], [2.61, 6.41, 38.59], [-0.32, 6.2, 38.46], [-0.42, 1.7, 38.0], [-4.95, 11.18, 37.66], [-6.57, 8.91, 37.66], [1.51, 6.61, 37.09], [-0.11, 4.34, 37.09], [-2.57, 3.22, 36.75], [1.84, 4.68, 36.29], [-1.69, 4.89, 36.16], [0.46, 7.93, 36.16], [-0.91, 2.05, 36.03], [-5.11, 9.59, 35.57], [3.74, 6.21, 35.25], [1.03, 2.38, 35.24], [1.58, 7.72, 34.66], [-1.13, 3.89, 34.68], [1.33, 5.04, 34.32], [-7.34, 6.63, 33.85], [0.44, 3.37, 33.75], [2.61, 6.41, 33.75], [-0.31, 6.19, 33.61], [-0.4, 1.68, 33.17], [-4.97, 11.18, 32.93], [-6.6, 8.86, 32.88], [1.52, 6.65, 32.17], [-0.17, 4.41, 32.29], [-2.47, 3.21, 31.8], [1.81, 4.58, 31.44], [-1.78, 4.94, 31.38], [0.48, 8.02, 31.4], [-0.74, 1.93, 31.19], [-5.12, 9.6, 30.89], [3.71, 6.04, 30.48], [0.93, 2.78, 30.61]], "relaxed_positions_A": [[-4.3, 6.52, 7.65], [-2.15, 7.81, 6.92], [-2.14, 9.12, 9.23], [-4.3, 10.64, 9.35], [-4.3, 6.11, 11.5], [-2.15, 7.64, 11.44], [-2.15, 9.13, 13.62], [-4.3, 10.65, 13.62], [-4.3, 6.09, 15.77], [-2.15, 7.61, 15.77], [-2.15, 9.13, 17.92], [-4.3, 4.57, 17.92], [-4.3, 6.09, 20.08], [-2.15, 7.61, 20.08], [-2.15, 9.13, 22.23], [-4.3, 10.65, 22.23], [-4.33, 6.17, 24.3], [-2.11, 7.57, 24.34], [-2.24, 9.28, 26.32], [-4.43, 10.68, 26.48], [-3.93, 5.97, 28.27], [-2.42, 8.0, 28.52], [0.0, 0.43, 7.65], [-6.45, 7.81, 6.92], [-6.45, 9.12, 9.23], [0.01, 4.55, 9.35], [0.0, 0.02, 11.5], [-6.45, 7.64, 11.44], [-6.46, 9.13, 13.62], [0.0, 4.57, 13.62], [-4.3, 12.18, 15.77], [-6.46, 7.61, 15.77], [2.15, 3.04, 17.92], [-4.3, 10.65, 17.92], [0.0, 0.0, 20.08], [-6.46, 7.61, 20.08], [2.15, 3.04, 22.23], [0.0, 4.57, 22.23], [-0.01, 0.02, 24.34], [-6.49, 7.66, 24.46], [-6.4, 8.95, 26.81], [0.08, 4.56, 26.76], [-0.11, 0.24, 28.43], [-6.21, 7.14, 28.8], [0.0, 6.52, 7.65], [-2.15, 1.72, 6.92], [-2.14, 3.03, 9.23], [-4.3, 4.55, 9.35], [0.0, 6.11, 11.5], [-2.15, 1.55, 11.44], [-2.15, 3.04, 13.62], [-4.3, 4.57, 13.62], [0.0, 6.09, 15.77], [2.15, 7.61, 15.77], [-2.15, 3.04, 17.92], [0.0, 4.57, 17.92], [0.0, 6.09, 20.08], [2.15, 7.61, 20.08], [-2.15, 3.04, 22.23], [-4.3, 4.57, 22.23], [0.04, 5.99, 24.47], [2.15, 7.59, 24.35], [-2.07, 3.06, 26.45], [-4.25, 4.44, 26.25], [-0.24, 6.62, 28.51], [-2.25, 1.81, 28.73], [-2.97, 10.64, 49.09], [-5.38, 7.23, 49.09], [-2.93, 8.06, 48.73], [-2.81, 3.41, 48.46], [-3.92, 6.52, 48.23], [-1.81, 9.5, 48.23], [-4.59, 9.23, 48.3], [-4.62, 4.68, 48.09], [-0.69, 8.18, 47.39], [-2.3, 5.9, 47.39], [-2.77, 9.71, 46.69], [-4.43, 7.36, 46.69], [-6.84, 6.25, 46.48], [-2.46, 7.73, 46.04], [-6.01, 7.96, 45.88], [-3.86, 10.99, 45.88], [-5.23, 5.11, 45.7], [-0.83, 6.57, 45.28], [-0.55, 9.27, 44.94], [-3.28, 5.41, 44.94], [-2.71, 10.8, 44.37], [-5.44, 6.94, 44.37], [-2.97, 8.08, 44.03], [-3.07, 3.59, 43.57], [-3.85, 6.42, 43.45], [-1.7, 9.46, 43.45], [-4.63, 9.26, 43.32], [-4.73, 4.76, 42.86], [-0.65, 8.15, 42.52], [-2.27, 5.88, 42.51], [-2.8, 9.67, 41.95], [-4.42, 7.4, 41.95], [-6.88, 6.28, 41.61], [-2.47, 7.73, 41.15], [-6.0, 7.94, 41.02], [-3.85, 10.99, 41.02], [-5.22, 5.11, 40.89], [-0.81, 6.56, 40.43], [-0.59, 9.26, 40.09], [-3.27, 5.44, 40.09], [-2.74, 10.78, 39.52], [-5.43, 6.97, 39.52], [-2.97, 8.08, 39.18], [-3.07, 3.59, 38.72], [-3.85, 6.42, 38.59], [-1.7, 9.46, 38.59], [-4.63, 9.26, 38.46], [-4.73, 4.76, 38.01], [-0.65, 8.15, 37.66], [-2.27, 5.88, 37.66], [-2.8, 9.67, 37.1], [-4.42, 7.4, 37.1], [-6.88, 6.28, 36.75], [-2.47, 7.73, 36.3], [-6.0, 7.94, 36.17], [-3.85, 10.99, 36.17], [-5.22, 5.11, 36.04], [-0.81, 6.56, 35.58], [-0.57, 9.26, 35.25], [-3.27, 5.43, 35.22], [-2.68, 10.8, 34.67], [-5.41, 6.97, 34.65], [-2.99, 8.1, 34.33], [-3.07, 3.58, 33.91], [-3.84, 6.44, 33.7], [-1.71, 9.45, 33.75], [-4.68, 9.18, 33.58], [-4.68, 4.73, 33.16], [-0.63, 8.14, 32.9], [-2.28, 5.95, 32.82], [-2.82, 9.68, 32.21], [-4.44, 7.37, 32.14], [-6.85, 6.2, 31.8], [-2.39, 7.8, 31.29], [-6.09, 8.02, 31.24], [-3.95, 10.97, 31.49], [-5.05, 4.98, 31.21], [-0.72, 6.45, 30.72], [-0.69, 9.18, 30.62], [-3.23, 5.47, 30.38], [1.34, 7.6, 49.09], [-1.07, 4.19, 49.09], [1.37, 5.02, 48.73], [-7.11, 6.45, 48.46], [0.39, 3.48, 48.23], [2.49, 6.46, 48.23], [-0.29, 6.19, 48.3], [-0.31, 1.64, 48.09], [-4.99, 11.22, 47.39], [-6.6, 8.94, 47.39], [1.53, 6.66, 46.69], [-0.13, 4.32, 46.69], [-2.53, 3.21, 46.48], [1.84, 4.68, 46.04], [-1.7, 4.91, 45.88], [0.44, 7.94, 45.88], [-0.93, 2.07, 45.7], [-5.14, 9.61, 45.28], [3.75, 6.22, 44.94], [1.02, 2.36, 44.94], [1.59, 7.75, 44.37], [-1.14, 3.89, 44.37], [1.34, 5.04, 44.03], [-7.37, 6.63, 43.57], [0.46, 3.38, 43.45], [2.61, 6.42, 43.45], [-0.32, 6.21, 43.32], [-0.42, 1.71, 42.86], [-4.96, 11.19, 42.52], [-6.57, 8.92, 42.51], [1.5, 6.63, 41.95], [-0.11, 4.35, 41.95], [-2.58, 3.24, 41.61], [1.83, 4.69, 41.15], [-1.69, 4.9, 41.02], [0.46, 7.94, 41.02], [-0.92, 2.06, 40.89], [-5.12, 9.61, 40.43], [3.72, 6.22, 40.09], [1.03, 2.4, 40.09], [1.57, 7.74, 39.52], [-1.12, 3.92, 39.52], [1.34, 5.04, 39.18], [-7.37, 6.63, 38.72], [0.46, 3.38, 38.59], [2.61, 6.42, 38.59], [-0.32, 6.21, 38.46], [-0.42, 1.71, 38.01], [-4.96, 11.19, 37.66], [-6.57, 8.92, 37.66], [1.5, 6.63, 37.1], [-0.11, 4.35, 37.1], [-2.58, 3.24, 36.75], [1.83, 4.69, 36.3], [-1.69, 4.9, 36.17], [0.46, 7.94, 36.17], [-0.92, 2.06, 36.04], [-5.12, 9.61, 35.58], [3.73, 6.22, 35.27], [1.02, 2.4, 35.26], [1.58, 7.73, 34.67], [-1.14, 3.9, 34.68], [1.32, 5.05, 34.34], [-7.35, 6.65, 33.85], [0.44, 3.38, 33.76], [2.61, 6.42, 33.76], [-0.31, 6.21, 33.61], [-0.41, 1.69, 33.18], [-4.97, 11.19, 32.96], [-6.61, 8.86, 32.9], [1.53, 6.67, 32.18], [-0.17, 4.44, 32.3], [-2.46, 3.22, 31.83], [1.81, 4.59, 31.42], [-1.77, 4.96, 31.41], [0.46, 8.03, 31.41], [-0.76, 1.93, 31.2], [-5.14, 9.61, 30.92], [3.7, 6.03, 30.5], [0.92, 2.79, 30.64]], "largest_force_eV_per_A": 0.076}, "notes_on_the_results": {"warnings": ["r²SCAN all but closes InAs's gap, so its edges are less sure."]}, "run_times": ["structure search with the learned potential PET-MAD and D3 (226 atoms): 417 s on 16 vCPUs (AMD EPYC).", "r²SCAN+rVV10 potentials and edges of a bulk crystal in our DFT code, 2 runs (2 to 20 atoms): 4 to 5 s each on 16 vCPUs (AMD EPYC).", "HSE06 band edges of a bulk crystal in our DFT code, 2 runs (2 to 20 atoms): 6 to 11 s each on 16 vCPUs (AMD EPYC).", "r²SCAN+rVV10 relaxation of a slab in our DFT code, 3 runs (66 to 226 atoms): 86 to 962 s each on 16 vCPUs (Intel Xeon).", "r²SCAN+rVV10 single point of a slab in our DFT code, 3 runs (66 to 226 atoms): 54 to 404 s each on 16 vCPUs (Intel Xeon)."]}